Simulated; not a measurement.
{"reaction": "Si(CH3)3(N(CH3)2) + Si(OH)(NH2)3 → Si(CH3)3(OSi(NH2)3) + HN(CH3)2", "site": "Si(OH)(NH2)3 stands for a silanol on nitride. The surface is silicon nitride.", "what": "Exchange. It breaks Si–N and H–O, and makes Si–O and H–N.", "about": "In area-selective deposition, unwanted growth often starts at a few sites or flaws of the surface that should stay bare. This is one first reaction at such a site, of a precursor, a fragment of one, an inhibitor, a co-reactant or a by-product. The second reactant is a small molecule that stands for one site of a surface, and its other groups only cap the bonds that would go on into the solid. It's free in the gas, so it lacks the solid's stiffness, crowding and neighbouring sites, and a cap that bends round and binds can set a value or a trend. Each molecule is taken as a monomer, though some dimerise, as many of Al's do. The entropies and rates are those of two free molecules, so they don't give a chance of sticking to a surface. The reaction was listed by rule, so the same pair may react faster in another way, and its molecules may never have been made. A complex may be held by a cap, and needn't be the lowest. Formulas show which atoms were joined at the start, and no multiple bonds.", "method": {"program": "PySCF 2.15.1, in Gaussian basis sets with density fitting. Elements beyond Kr have scalar-relativistic core potentials, and lighter ones no relativity.", "search": "The learned potential OrbMol-v2 searched each molecule's shapes, conformers and spins. It sought the path from random guesses with the bonds half made, and by drawing the free molecules together, and followed each saddle down on both sides. Isomers of one complex are taken to interconvert freely.", "structures": "The lowest few forms of each molecule and the lowest path's saddles were relaxed in ωB97X-D3(BJ), in def2-TZVP with def2-SVP on C and H. So were that path's intermediates, and the reactants' complex and the deepest one where the potential binds them by over 34 kJ/mol, in one whole spin. That functional also gave the harmonic vibrations (by finite differences), the dipoles, the Mayer bond orders and the Hirshfeld charges, whose free atoms are spherical, spin-restricted Hartree–Fock ones.", "energies": "Single points on those structures in def2-TZVPD, with no counterpoise correction. ωB97M-V is the main method, and each molecule has the spin that is lowest in it. Open shells are unrestricted, and so is a singlet saddle, pair's complex or molecule with a partly filled d shell, where ωB97X-D3(BJ) finds that lower. Those states were tested for stability only in that functional, from which the others start. The d⁰ molecules of Cr, Ru and Os were tested too, unless a doubt says otherwise, but are taken as open shells only where all four functionals prefer that by 8 kJ/mol or more, since exact exchange favours it. Other singlet molecules are restricted and untested. r²SCAN has no exact exchange, and usually puts barriers too low. Spin–orbit coupling is left out, but for the levels of free O, OH and halogen atoms, which are from separate first-order PBE0 runs in our DFT code.", "CCSD(T)": "On restricted Hartree–Fock orbitals with a frozen core, in def2-TZVPP, plus MP2's change on going to def2-QZVPP. It isn't extrapolated to a complete basis. Transition metals' outer s and p shells, and the d shells of Ga to Br and In to I, are correlated in these valence bases with no counterpoise correction, which overbinds their saddles and complexes (by up to 26 kJ/mol, or 39%, in a few tests in MP2).", "thermal_terms": "Ideal gases at 1 bar, of rigid rotors with unscaled harmonic vibrations, each in one conformer. The entropy of modes under about 100 cm⁻¹ is damped by Grimme's formula. All the methods share these terms.", "rates": "Transition-state theory from the free reactants over each saddle, with Eckart's tunnelling. That is in series with their meeting, as hard spheres 5 Å across, and with the products' parting, by detailed balance with such a meeting (or for a single product, with its falling apart at kT/h). They're forward rates, in the limit of high pressure, with any complex in a steady state. An error of 10 kJ/mol changes one eightfold at 300 °C. The shared entropies' error can be tenfold too, and isn't in the spread."}, "known_errors": ["Against measurements on small molecules, ωB97M-V missed three of our five marks. Its reaction enthalpies are off by 7 kJ/mol on average (8%) in 27 cases with no transition metal, which passed, and by 20 (24%) in 14 with one, which missed. Its 16 rates of abstraction are off threefold on average, which passed. Its 12 other rates are off twentyfold, and their changes between like cases by 106%, which missed. The worst are its only two of transition metals: Ti(NMe2)4 with NH3 is ten million times too slow, for no known reason, and Fe(CO)4 with H2, which changes spin, 20,000 times too fast. Its 20 activation energies are off by 7 kJ/mol (42%), which missed. In that order CCSD(T), which lacks that Ti case, is off by 6%, 16%, elevenfold, eightfold and 21%. Four more cases have no calculated rate. Nearly all the rates are of silanes and germanes, and none is of Mo, W, Ru, Rh or Ir, nor of an exchange between centres, a silylation, an addition to an oxo or a transfer of O.", "In 47 random cases with a rate, most of them small, a separate search from other random starts gave one over ten times higher in 1 (2%), by 300,000 times, and over ten times lower in 2.", "DFT refines only the potential's lowest saddle for a stage, unless that fails. ", "No site's model was checked against a measurement on a surface. So a small difference between two sites may be chance."], "molecules": {"Si(CH3)3(N(CH3)2)": {"spin": "singlet", "reacting_bonds": ["Si–N 1.74 Å, order 1.07"], "charges_e": ["Si +0.41"], "dipole_D": 0.31, "symmetry_number": 1}, "Si(OH)(NH2)3": {"spin": "singlet", "reacting_bonds": ["H–O 0.96 Å, order 0.94"], "dipole_D": 1.44, "symmetry_number": 1}, "Si(CH3)3(OSi(NH2)3)": {"spin": "singlet", "reacting_bonds": ["Si–O 1.65 Å, order 1.10"], "charges_e": ["Si +0.45"], "dipole_D": 0.87, "symmetry_number": 1}, "HN(CH3)2": {"spin": "singlet", "reacting_bonds": ["H–N 1.01 Å, order 0.98"], "dipole_D": 1.07, "symmetry_number": 1}}, "reaction_enthalpy_at_298_K_kJ_mol": {"ωB97M-V": -69.2, "PW6B95-D3(BJ)": -72.7, "PBE0-D3(BJ)": -67.5, "r²SCAN-D4": -71.6, "CCSD(T)": -68.7, "range": "5.2 kJ/mol, 7% of their mean size", "signs": "agree"}, "of_which_zero_point_kJ_mol": 3.6, "reaction_entropy_at_298_K_J_mol_K": -12.6, "ωB97M-V_reaction_free_energy_at_1_bar_kJ_mol": {"100 °C": -64.2, "200 °C": -62.2, "300 °C": -60.0, "400 °C": -57.7}, "paths": [{"whole_spin": "singlet", "tries": 224, "path": "The lowest found. A lower one may exist.", "stages": [{"saddle_between": "the reactants' complex and the products' complex, by descents on the potential, whose saddle is like this one", "imaginary_mode_cm-1": "165i", "enthalpy_over_the_free_reactants_at_298_K_kJ_mol": {"ωB97M-V": 51.3, "PW6B95-D3(BJ)": 53.1, "PBE0-D3(BJ)": 50.5, "r²SCAN-D4": 48.7, "range": "4.4 kJ/mol, 9% of their mean size", "signs": "agree"}, "of_which_zero_point_kJ_mol": 9.6, "entropy_at_298_K_J_mol_K": -213.0, "parting": ["Si–N 1.89 Å, order 0.76", "H–O 1.53 Å, order 0.20"], "forming": ["Si–O 2.34 Å, order 0.32", "H–N 1.07 Å, order 0.77"], "charge_on_the_first_reactants_atoms_e": 0.3, "structure_Å": "C 0.00 0.00 0.00; H 0.89 0.53 0.37; H 0.07 -1.06 0.29; H -0.91 0.44 0.44; N -0.03 0.11 -1.47; C -0.98 -0.81 -2.09; H -2.00 -0.64 -1.70; H -1.00 -0.66 -3.18; H -0.69 -1.85 -1.89; Si -0.10 1.90 -2.09; C -1.96 2.17 -1.84; H -2.20 3.22 -2.11; H -2.60 1.53 -2.47; H -2.28 2.05 -0.79; C 0.66 3.19 -0.98; H 1.63 3.53 -1.37; H -0.02 4.05 -0.88; H 0.85 2.79 0.03; C 0.13 2.00 -3.94; H 0.32 1.01 -4.37; H -0.75 2.44 -4.44; H 1.02 2.61 -4.16; N 4.38 -0.22 -1.69; H 5.34 -0.23 -1.38; H 4.31 -0.66 -2.60; Si 3.43 1.22 -1.45; N 4.10 2.74 -1.95; H 5.01 3.02 -1.61; H 4.00 2.98 -2.93; N 3.36 1.35 0.28; H 3.71 0.60 0.85; H 3.42 2.24 0.73; O 2.06 1.01 -2.24; H 0.98 0.01 -1.82"}], "lowest_complexes_found": [{"what": "the reactants' complex", "enthalpy_over_the_free_reactants_at_298_K_kJ_mol": {"ωB97M-V": -36.8, "PW6B95-D3(BJ)": -34.1, "PBE0-D3(BJ)": -40.2, "r²SCAN-D4": -39.6, "range": "6.1 kJ/mol, 16% of their mean size", "signs": "agree"}, "entropy_at_298_K_J_mol_K": -183.2, "parting": ["Si–N 1.76 Å, order 0.94", "H–O 0.99 Å, order 0.89"], "forming": ["Si–O 3.71 Å, order 0.00", "H–N 1.84 Å, order 0.07"], "charge_on_the_first_reactants_atoms_e": 0.09}]}], "rates": {"°C": [100, 200, 300, 400], "log10_rate_constant_cm3_per_molecule_and_s": {"ωB97M-V": [-24.8, -23.2, -22.2, -21.4], "PW6B95-D3(BJ)": [-25.1, -23.4, -22.3, -21.6], "PBE0-D3(BJ)": [-24.7, -23.1, -22.1, -21.4], "r²SCAN-D4": [-24.4, -22.9, -21.9, -21.2], "range": [0.7, 0.5, 0.4, 0.4]}, "ωB97M-V_log10_chance_per_collision": [-15.3, -13.8, -12.8, -12.0], "ωB97M-V_limited_at_300_°C_by": "a saddle", "ωB97M-V_tunnelling_factor_at_the_highest_saddle": [1.0, 1.0, 1.0, 1.0]}, "run_times": ["search over shapes, conformers and spins, with the learned potential OrbMol-v2, 4 runs (10 to 24 atoms): 25 to 97 s each on 4 vCPUs (AMD EPYC, Intel Xeon).", "ωB97X-D3(BJ) relaxations and vibrations, and single points in four functionals, in PySCF, 2 runs (12 to 22 atoms): 212 to 660 s each on 8 vCPUs (AMD EPYC).", "ωB97X-D3(BJ) relaxations and vibrations, and single points in four functionals, in PySCF (24 atoms): 1,350 s on 16 vCPUs (AMD EPYC).", "ωB97X-D3(BJ) relaxations and vibrations, and single points in four functionals, in PySCF (10 atoms): 95 s on 4 vCPUs (AMD EPYC).", "search for a reaction's path, with the learned potential OrbMol-v2, 2 runs (34 atoms): 901 to 1,135 s each on 16 vCPUs (Intel Xeon).", "ωB97X-D3(BJ) saddle search and vibrations, and single points in four functionals, in PySCF (34 atoms): 4,333 s on 16 vCPUs (AMD EPYC).", "ωB97X-D3(BJ) relaxation of a complex, its vibrations, and single points in four functionals, in PySCF (34 atoms): 4,733 s on 16 vCPUs (Intel Xeon).", "CCSD(T) in a triple-zeta basis, and MP2 in that and a quadruple-zeta one, in PySCF, 2 runs (22 to 24 atoms): 2,165 to 7,402 s each on 32 vCPUs (AMD EPYC).", "CCSD(T) in a triple-zeta basis, and MP2 in that and a quadruple-zeta one, in PySCF (12 atoms): 577 s on 8 vCPUs (AMD EPYC).", "CCSD(T) in a triple-zeta basis, and MP2 in that and a quadruple-zeta one, in PySCF (10 atoms): 91 s on 4 vCPUs (AMD EPYC)."]}